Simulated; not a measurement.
{"material": "C2/m SrBi₂O₄(100) on P-3m1 SrMg₂Bi₂(0001)", "family": "junctions of semiconductors and insulators", "design": {"substrate": "SrMg2Bi2", "film": "SrBi2O4", "fit": 1}, "method": "One abrupt interface between two stoichiometric slabs in vacuum, at 0 K, with the film strained to the substrate. Indices are on the axes of each space group's standard setting. Each crystal was relaxed beforehand in r²SCAN+rVV10 in VASP. The learned potential PET-MAD ranked its faces and endings, and with D3 chose the arrangement, and but for magnetic metals and some other magnets set the film's thinning and inner displacements and each slab's far face, which DFT holds as they are. r²SCAN+rVV10 in our DFT code (PAW, 480 eV, dipole correction) relaxed up to 6 Å on each side of the interface, and the same atoms of each slab alone, for up to three pairs of endings. The values are those of the pair with the highest work of separation less the cost of its two cuts, which is the potential's less what the bare slabs gain in DFT. Band edges are those of the unstrained bulk crystals in HSE06, plus any spin–orbit shift, lined up by the atoms' potentials in each slab's middle, and followed to the interface along any field there. The spin–orbit shifts of SrMg₂Bi₂ and SrBi₂O₄ are HSE06's own, on that build. They're how far the whole zone's edges move, against the mean potential, when the coupling is turned on.", "check_against_measurements": {"summary": "The valence offsets were compared with published measurements on 103 pairs, whatever face was measured, and the conduction offsets on 40, many of them derived from measured gaps. They were 0.91 and 0.93 eV off (root mean square). Half of the valence offsets were within 0.38 eV, but 19 missed by over 1 eV, and the worst by 3.9 eV. Sorted afterwards, those with a face that is said to be made neutral by a partly filled plane, or with a warning of a field, did no better than predicting no change, and those with a gap of over 6 eV were about 1.2 eV off. The work and the dipole are unchecked. About a fifth of the library was added after this comparison: most of its magnets, ordered alloys and semimetals, every crystal of over 24 atoms, and those with Pr, Nd or a noble gas.", "properties": {"valence offset": {"bar": "missed, with a mean error in a change of 0.92 eV, against a bar of 0.35 and 1.76 for predicting no change", "least_change_taken_as_resolved": "0.95 eV"}, "conduction offset": {"bar": "missed, with a mean error in a change of 0.70 eV, against a bar of 0.35 and 1.42 for predicting no change", "least_change_taken_as_resolved": "0.95 eV"}}}, "known_limit": "Our DFT code often warns that a k-mesh, which is shifted off Γ, lacks the crystal's symmetry. For 107 bulk crystals with that warning, the HSE06 gaps were within 0.1 eV of VASP's. Its effect on the slabs is untested.", "warnings": ["Nothing tests how far the two crystals would react in time, or whether this interface could be grown. Other faces, endings or oxygen contents can give very different values."], "caution": "Some of these results are doubtful; see the notes after them.", "substrate": {"formula": "SrMg2Bi2", "space_group": "P-3m1", "lattice_lengths_A": [4.796, 4.796, 7.939], "face": "(0001)", "cells_in_the_ending": 1, "outer_planes_before_relaxing": "Mg, Bi at 1.0 Å, Sr at 3.0 Å", "on_the_relaxed_bare_face": "each element's outermost atom lies at a depth of 0.0 Å for Mg, 0.6 Å for Bi and 2.7 Å for Sr", "hse06_gap_eV": 0.48, "r2scan_rvv10_gap_without_spin_orbit_coupling_eV": 1.14, "spin_orbit_coupling_included": true, "bare_ionisation_energy_eV": 3.39, "bare_electron_affinity_eV": 2.91}, "film": {"formula": "SrBi2O4", "space_group": "C2/m", "lattice_lengths_A": [19.207, 4.337, 6.036], "face": "(100)", "cells_in_the_ending": 1, "outer_planes_before_relaxing": "BiO₂, Bi at 0.4 Å, O at 1.9 Å, O at 2.5 Å", "on_the_relaxed_bare_face": "each element's outermost atom lies at a depth of 0.0 Å for Bi, 0.3 Å for O and 3.1 Å for Sr", "note": "The lattice lengths are the unstrained crystal's, and the bare levels the strained film's.", "hse06_gap_eV": 3.5, "r2scan_rvv10_gap_without_spin_orbit_coupling_eV": 2.99, "spin_orbit_coupling_included": true, "bare_ionisation_energy_eV": 5.41, "bare_electron_affinity_eV": 1.91}, "fit": "4 cells of SrBi₂O₄(100) on 5 of SrMg₂Bi₂(0001), with [010] along [1-100], in 99.6 Å² and 187 atoms; the film is strained by −0.7% and −4.2% in the plane and +2.2% along its normal", "values": {"valence_offset_eV": -3.2, "conduction_offset_eV": -0.18, "work_of_separation_J_per_m2": 0.56, "shortest_distance_across_A": 2.02, "interface_dipole_eV": -1.18, "alignment": "staggered (type II), with the lower conduction edge in SrBi₂O₄ and the higher valence edge in SrMg₂Bi₂"}, "standard_errors": {}, "definitions": {"valence_offset_eV": "The film's valence edge less the substrate's.", "conduction_offset_eV": "The film's conduction edge less the substrate's.", "work_of_separation_J_per_m2": "The energy to part the interface into two relaxed slabs, with the film still strained.", "shortest_distance_across_A": "The shortest distance between an atom of the substrate and one of the film.", "interface_dipole_eV": "How far joining raises the film's levels against the substrate's, from where a common vacuum level puts them."}, "search": ["the learned potential PET-MAD, with D3's dispersion, relaxed 32 placings, and has a work of separation of 0.61 J/m² for this one", "SrMg₂Bi₂ ends, before relaxing and in one cell of its face, in Mg, Bi at 1.0 Å, Sr at 3.0 Å", "SrBi₂O₄ ends, before relaxing and in one cell of its face, in BiO₂, Bi at 0.4 Å, O at 1.9 Å, O at 2.5 Å"], "other_endings": [], "bonding": "shortest distance across 2.02 Å (O–Mg, the film's atom first); contacts within 1.17 times their covalent radii and 0.7 Å of both atoms' shortest: O–Mg 3.0 per nm² at 2.02–2.09 Å, Bi–Mg 2.0 per nm² at 3.16–3.26 Å", "structure": {"cell_A": [[0.0, 8.307, 0.0], [-11.99, -4.153, 0.0], [0.0, 0.0, 53.76]], "symbols": "Mg Bi Sr Bi Mg Mg Bi Sr Bi Mg Mg Bi Sr Bi Mg Mg Bi Sr Bi Mg Mg Bi Sr Bi Mg Mg Bi Sr Bi Mg Mg Bi Sr Bi Mg Mg Bi Sr Bi Mg Mg Bi Sr Bi Mg Mg Bi Sr Bi Mg Mg Bi Sr Bi Mg Mg Bi Sr Bi Mg Mg Bi Sr Bi Mg Mg Bi Sr Bi Mg Mg Bi Sr Bi Mg Bi O O Bi O O Sr Sr O O Bi O O Bi Bi O O Bi O O Sr Sr O O Bi O O Bi Bi O O Bi O O Sr Sr O O Bi O O Bi Bi O O Bi O O Sr Sr O O Bi O O Bi Bi O O Bi O O Sr Sr O O Bi O O Bi Bi O O Bi O O Sr Sr O O Bi O O Bi Bi O O Bi O O Sr Sr O O Bi O O Bi Bi O O Bi O O Sr Sr O O Bi O O Bi", "substrate_atoms": 75, "positions_from_the_learned_potential_A": [[-7.2, 1.39, 6.53], [-9.59, 2.77, 7.1], [-9.59, 0.0, 9.23], [-7.19, 1.38, 11.26], [-9.59, 2.77, 12.22], [-7.19, 1.38, 14.21], [-9.59, 2.77, 15.17], [-9.59, 0.0, 17.19], [-7.19, 1.38, 19.2], [-9.59, 2.77, 20.16], [-7.19, 1.38, 22.15], [-9.59, 2.77, 23.11], [-9.62, -0.07, 25.15], [-7.28, 1.26, 27.07], [-9.58, 2.8, 27.6], [-2.4, 1.39, 6.53], [-4.8, 2.77, 7.1], [-4.79, 0.0, 9.23], [-2.4, 1.38, 11.26], [-4.8, 2.77, 12.22], [-2.4, 1.38, 14.21], [-4.8, 2.77, 15.17], [-4.8, 0.0, 17.19], [-2.4, 1.38, 19.2], [-4.8, 2.77, 20.16], [-2.4, 1.38, 22.15], [-4.8, 2.77, 23.11], [-4.8, 0.04, 25.15], [-2.53, 1.47, 27.33], [-5.28, 2.87, 28.15], [-4.8, 5.54, 6.53], [-7.19, -1.38, 7.1], [-7.19, 4.16, 9.23], [-4.8, 5.54, 11.26], [-7.19, -1.38, 12.22], [-4.8, 5.54, 14.21], [-7.19, -1.38, 15.17], [-7.19, 4.15, 17.19], [-4.8, 5.54, 19.2], [-7.19, -1.38, 20.16], [-4.8, 5.54, 22.15], [-7.19, -1.38, 23.11], [-7.2, 4.18, 25.14], [-4.75, 5.48, 27.0], [-6.72, -1.28, 28.33], [-9.59, -2.77, 6.53], [-0.0, 2.77, 7.1], [-11.99, -4.15, 9.23], [-9.59, -2.77, 11.26], [-0.0, 2.77, 12.22], [-9.59, -2.77, 14.21], [-0.0, 2.77, 15.17], [0.0, 0.0, 17.19], [-9.59, -2.77, 19.2], [-0.0, 2.77, 20.16], [-9.59, -2.77, 22.15], [-0.0, 2.77, 23.11], [-11.98, -4.06, 25.25], [-9.44, -2.68, 27.3], [-0.02, 2.78, 28.23], [-0.0, 5.54, 6.53], [-2.4, 6.92, 7.1], [-2.39, 4.16, 9.23], [-0.0, 5.54, 11.26], [-2.4, 6.92, 12.22], [-0.0, 5.54, 14.21], [-2.4, 6.92, 15.17], [-2.4, 4.15, 17.19], [-0.0, 5.54, 19.2], [-2.4, 6.92, 20.16], [-0.0, 5.54, 22.15], [-2.4, 6.92, 23.11], [-2.37, 4.09, 25.16], [-11.99, 1.35, 27.14], [-2.38, 6.95, 27.61], [-2.09, 7.12, 47.23], [-1.39, 0.89, 46.84], [-11.94, 2.96, 46.97], [-11.19, -3.27, 46.72], [-2.83, 7.12, 45.32], [-11.34, 0.89, 44.71], [-1.75, 0.89, 44.14], [-4.58, -1.19, 43.49], [-0.99, 7.11, 42.92], [-3.53, 0.9, 42.32], [-1.14, 7.11, 40.9], [-0.4, 0.89, 40.63], [-4.94, -1.18, 40.75], [-4.24, 5.05, 40.39], [-1.43, 0.89, 37.47], [-0.72, 7.12, 37.11], [-11.27, -3.25, 37.23], [-4.53, -1.17, 36.95], [-2.14, 5.04, 35.54], [-4.7, -1.19, 34.93], [-1.07, 7.11, 34.35], [-3.92, 0.89, 33.76], [-0.34, 1.01, 33.17], [-2.82, 7.16, 32.46], [-0.48, 5.06, 31.11], [-11.73, 2.97, 31.25], [-4.32, 0.89, 31.04], [-3.62, -1.16, 30.57], [-8.08, 2.96, 47.23], [-7.39, 5.04, 46.84], [-5.94, 2.96, 46.97], [-5.2, 5.04, 46.72], [-8.82, 2.96, 45.32], [-5.34, 0.89, 44.71], [-7.75, 5.04, 44.14], [-10.57, 2.97, 43.49], [-6.98, 2.96, 42.92], [-9.52, -3.25, 42.32], [-7.13, 2.95, 40.9], [-6.39, 5.04, 40.63], [-10.94, 2.97, 40.75], [-10.23, 0.9, 40.39], [-7.42, 5.04, 37.47], [-6.72, 2.97, 37.11], [-5.27, 5.06, 37.23], [-10.52, 2.98, 36.95], [-8.13, 0.89, 35.54], [-10.67, 2.97, 34.92], [-7.1, 2.96, 34.41], [-9.91, -3.23, 33.75], [-6.32, 5.03, 33.07], [-8.73, 2.96, 32.47], [-6.49, 0.96, 31.07], [-5.63, 2.98, 30.17], [-10.31, -3.22, 31.12], [-9.67, 2.98, 30.68], [-2.09, 2.96, 47.23], [-1.39, 5.04, 46.84], [-11.94, -1.19, 46.97], [-11.19, 0.88, 46.72], [-2.83, 2.96, 45.32], [-11.34, -3.26, 44.71], [-1.75, 5.04, 44.14], [-4.58, 2.97, 43.49], [-0.99, 2.96, 42.92], [-3.53, 5.05, 42.32], [-1.14, 2.95, 40.9], [-0.4, 5.04, 40.63], [-4.94, 2.97, 40.75], [-4.24, 0.9, 40.39], [-1.43, 5.04, 37.47], [-0.72, 2.97, 37.11], [-11.27, 0.9, 37.23], [-4.53, 2.98, 36.95], [-2.14, 0.89, 35.54], [-4.71, 2.98, 34.94], [-1.11, 2.97, 34.45], [-3.92, 5.05, 33.75], [-0.35, 4.91, 33.12], [-2.92, 2.96, 32.62], [-0.5, 0.86, 31.18], [-11.79, -1.21, 30.24], [-4.31, 5.1, 31.09], [-3.44, 2.99, 30.66], [-8.08, -1.19, 47.23], [-7.39, 0.89, 46.84], [-5.94, -1.19, 46.97], [-5.2, 0.88, 46.72], [-8.82, -1.19, 45.32], [-5.34, 5.04, 44.71], [-7.75, 0.89, 44.14], [-10.57, -1.19, 43.49], [-6.98, -1.2, 42.92], [-9.52, 0.9, 42.32], [-7.13, -1.2, 40.9], [-6.39, 0.89, 40.63], [-10.94, -1.18, 40.75], [-10.23, -3.25, 40.39], [-7.42, 0.89, 37.47], [-6.72, -1.18, 37.11], [-5.27, 0.9, 37.23], [-10.52, -1.17, 36.95], [-8.13, 5.04, 35.54], [-10.67, -1.18, 34.94], [-7.1, -1.18, 34.38], [-9.92, 0.86, 33.73], [-6.3, 0.9, 33.09], [-8.84, -1.18, 32.53], [-6.47, 4.99, 31.05], [-5.97, -1.15, 30.26], [-10.31, 0.86, 31.06], [-9.55, -1.19, 30.58]], "relaxed_positions_A": [[-7.2, 1.39, 6.53], [-9.59, 2.77, 7.1], [-9.59, 0.0, 9.23], [-7.19, 1.38, 11.26], [-9.59, 2.77, 12.22], [-7.19, 1.38, 14.21], [-9.59, 2.77, 15.17], [-9.59, 0.0, 17.19], [-7.19, 1.38, 19.2], [-9.59, 2.77, 20.16], [-7.19, 1.38, 22.15], [-9.59, 2.77, 23.11], [-9.62, -0.07, 25.1], [-7.3, 1.25, 27.13], [-9.59, 2.82, 27.52], [-2.4, 1.39, 6.53], [-4.8, 2.77, 7.1], [-4.79, 0.0, 9.23], [-2.4, 1.38, 11.26], [-4.8, 2.77, 12.22], [-2.4, 1.38, 14.21], [-4.8, 2.77, 15.17], [-4.8, 0.0, 17.19], [-2.4, 1.38, 19.2], [-4.8, 2.77, 20.16], [-2.4, 1.38, 22.15], [-4.8, 2.77, 23.11], [-4.82, 0.03, 25.12], [-2.54, 1.47, 27.39], [-5.29, 2.87, 28.18], [-4.8, 5.54, 6.53], [-7.19, -1.38, 7.1], [-7.19, 4.16, 9.23], [-4.8, 5.54, 11.26], [-7.19, -1.38, 12.22], [-4.8, 5.54, 14.21], [-7.19, -1.38, 15.17], [-7.19, 4.15, 17.19], [-4.8, 5.54, 19.2], [-7.19, -1.38, 20.16], [-4.8, 5.54, 22.15], [-7.19, -1.38, 23.11], [-7.18, 4.19, 25.1], [-4.74, 5.47, 27.1], [-6.75, -1.29, 28.34], [-9.59, -2.77, 6.53], [-0.0, 2.77, 7.1], [-11.99, -4.15, 9.23], [-9.59, -2.77, 11.26], [0.0, 2.77, 12.22], [-9.59, -2.77, 14.21], [0.0, 2.77, 15.17], [0.0, 0.0, 17.19], [-9.59, -2.77, 19.2], [0.0, 2.77, 20.16], [-9.59, -2.77, 22.15], [0.0, 2.77, 23.11], [-11.99, -4.08, 25.15], [-9.44, -2.69, 27.3], [-0.01, 2.74, 28.25], [-0.0, 5.54, 6.53], [-2.4, 6.92, 7.1], [-2.39, 4.16, 9.23], [0.0, 5.54, 11.26], [-2.4, 6.92, 12.22], [0.0, 5.54, 14.21], [-2.4, 6.92, 15.17], [-2.4, 4.15, 17.19], [0.0, 5.54, 19.2], [-2.4, 6.92, 20.16], [0.0, 5.54, 22.15], [-2.4, 6.92, 23.11], [-2.38, 4.09, 25.13], [-11.98, 1.35, 27.27], [-2.37, 6.95, 27.55], [-2.08, 7.12, 47.23], [-1.38, 0.88, 46.85], [-11.93, 2.96, 46.97], [-11.18, -3.27, 46.72], [-2.82, 7.12, 45.33], [-11.33, 0.89, 44.71], [-1.74, 0.89, 44.14], [-4.57, -1.19, 43.5], [-0.98, 7.11, 42.92], [-3.52, 0.9, 42.32], [-1.13, 7.11, 40.91], [-0.39, 0.88, 40.63], [-4.93, -1.18, 40.76], [-4.23, 5.05, 40.4], [-1.42, 0.89, 37.47], [-0.71, 7.12, 37.11], [-11.26, -3.25, 37.23], [-4.52, -1.17, 36.96], [-2.13, 5.04, 35.54], [-4.67, -1.19, 34.94], [-1.05, 7.11, 34.31], [-3.9, 0.89, 33.72], [-0.33, 1.0, 33.2], [-2.81, 7.16, 32.45], [-0.49, 5.07, 31.11], [-11.72, 2.97, 31.29], [-4.33, 0.9, 31.06], [-3.64, -1.15, 30.54], [-8.07, 2.96, 47.23], [-7.38, 5.04, 46.85], [-5.93, 2.96, 46.97], [-5.19, 5.04, 46.72], [-8.81, 2.96, 45.33], [-5.33, 0.89, 44.71], [-7.74, 5.04, 44.14], [-10.56, 2.97, 43.5], [-6.97, 2.96, 42.92], [-9.51, -3.26, 42.32], [-7.12, 2.95, 40.91], [-6.38, 5.04, 40.63], [-10.93, 2.97, 40.76], [-10.22, 0.9, 40.4], [-7.41, 5.04, 37.47], [-6.71, 2.97, 37.11], [-5.26, 5.06, 37.23], [-10.51, 2.98, 36.96], [-8.12, 0.89, 35.54], [-10.65, 2.97, 34.94], [-7.08, 2.96, 34.39], [-9.9, -3.23, 33.72], [-6.31, 5.02, 33.09], [-8.72, 2.96, 32.48], [-6.51, 0.97, 31.08], [-5.63, 2.99, 30.2], [-10.31, -3.21, 31.14], [-9.67, 2.99, 30.67], [-2.08, 2.96, 47.23], [-1.38, 5.04, 46.85], [-11.93, -1.19, 46.97], [-11.18, 0.88, 46.72], [-2.82, 2.96, 45.33], [-11.33, -3.27, 44.71], [-1.74, 5.04, 44.14], [-4.57, 2.97, 43.5], [-0.98, 2.96, 42.92], [-3.52, 5.05, 42.32], [-1.13, 2.95, 40.91], [-0.39, 5.04, 40.63], [-4.93, 2.97, 40.76], [-4.23, 0.9, 40.4], [-1.42, 5.04, 37.47], [-0.71, 2.97, 37.11], [-11.26, 0.9, 37.23], [-4.52, 2.98, 36.96], [-2.13, 0.89, 35.54], [-4.68, 2.98, 34.95], [-1.1, 2.97, 34.43], [-3.9, 5.06, 33.72], [-0.34, 4.92, 33.14], [-2.9, 2.95, 32.62], [-0.5, 0.86, 31.19], [-11.8, -1.22, 30.25], [-4.32, 5.11, 31.12], [-3.44, 3.0, 30.64], [-8.07, -1.19, 47.23], [-7.38, 0.88, 46.85], [-5.93, -1.19, 46.97], [-5.19, 0.88, 46.72], [-8.81, -1.19, 45.33], [-5.33, 5.04, 44.71], [-7.74, 0.89, 44.14], [-10.56, -1.19, 43.5], [-6.97, -1.2, 42.92], [-9.51, 0.9, 42.32], [-7.12, -1.2, 40.91], [-6.38, 0.88, 40.63], [-10.93, -1.18, 40.76], [-10.22, -3.26, 40.4], [-7.41, 0.89, 37.47], [-6.71, -1.19, 37.11], [-5.26, 0.9, 37.23], [-10.51, -1.17, 36.96], [-8.12, 5.04, 35.54], [-10.65, -1.18, 34.95], [-7.08, -1.18, 34.36], [-9.91, 0.87, 33.7], [-6.29, 0.9, 33.11], [-8.82, -1.19, 32.55], [-6.47, 5.0, 31.06], [-6.0, -1.15, 30.29], [-10.32, 0.85, 31.09], [-9.55, -1.19, 30.58]], "largest_force_eV_per_A": 0.059}, "notes_on_the_results": {"warnings": ["The comparison with measurements had no search of the whole zone, and took every spin–orbit shift from r²SCAN, so it doesn't test how the edges of SrMg₂Bi₂ and SrBi₂O₄ are found here."]}, "run_times": ["structure search with the learned potential PET-MAD and D3 (187 atoms): 477 s on 16 vCPUs (AMD EPYC).", "r²SCAN+rVV10 potentials and edges of a bulk crystal in our DFT code, 2 runs (5 to 14 atoms): 5 to 9 s each on 16 vCPUs (AMD EPYC).", "HSE06 band edges of a bulk crystal in our DFT code, 2 runs (5 to 14 atoms): 10 to 13 s each on 16 vCPUs (AMD EPYC).", "r²SCAN+rVV10 relaxation of a slab in our DFT code, 3 runs (75 to 187 atoms): 77 to 616 s each on 16 vCPUs (AMD EPYC, Intel Xeon).", "r²SCAN+rVV10 single point of a slab in our DFT code, 3 runs (75 to 187 atoms): 54 to 412 s each on 16 vCPUs (AMD EPYC).", "HSE06 band edges of SrMg₂Bi₂, at listed points and over the zone, in our DFT code (5 atoms): 22 s on 16 vCPUs (Intel Xeon).", "HSE06 band edges of SrMg₂Bi₂ over the zone, without and with spin–orbit coupling, each started from r²SCAN, in our DFT code (5 atoms): 219 s on 16 vCPUs (Intel Xeon).", "HSE06 band edges of SrBi₂O₄, at listed points and over the zone, in our DFT code (14 atoms): 15 s on 16 vCPUs (AMD EPYC).", "HSE06 band edges of SrBi₂O₄ over the zone, without and with spin–orbit coupling, each started from r²SCAN, in our DFT code (14 atoms): 300 s on 16 vCPUs (Intel Xeon)."]}